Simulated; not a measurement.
{"property": "segregation of a dopant, solute or vacancy to a planar fault", "host": "GaP", "host_structure": "zinc-blende", "fault": "coherent twin boundary on (1 1 1)", "guest": "Y on a site of Ga, neutral", "series": ["Guests on sites of Ga at the coherent twin boundary on (1 1 1) in zinc-blende GaP"], "definition": "A segregation energy is that of the cell with the guest at a site, less that with it at the reference, 8.3 Å from the fault's middle. A negative one means that the fault binds the guest. The twin is a rotated one, which keeps the crystal's polarity. The record is for this charge alone, which needn't be the stable one.", "method": "r²SCAN in VASP 6.6.1, with plane waves and PAW, in a fixed periodic cell of 288 sites, in which the faults lie 19 Å apart and the guest 13.4 Å from its images. The learned potential PET-MAD, which knows no charge, relaxed 24 starts, with the guest or its neighbours pushed off each site. r²SCAN relaxed every atom, from each ideal site, shaken and without symmetry. It took the PAW files P, Ga and Y_sv, and our own optimiser moved the atoms. Any Bader charges are critic2's, on VASP's grid, and any moments are within the PAW spheres. The plane waves had a cutoff of 350 eV, with Gaussian smearing of 0.01 eV, and energies are taken to zero width. The k-mesh was 2×2×1, shifted off Γ. Each final structure was run with and without spin, unless it had closed shells and a gap of over 0.4 eV, and the lower state kept. HSE06 and PBEsol repeated the main sites as single points on r²SCAN's structures, at 350 and 350 eV. The structures were scaled by 1.001 for PBEsol, which brings the pure host to that functional's own volume. HSE06 began from r²SCAN's spin, at the one k-point (¼, ¼, ¼) and with a coarser grid for the orbitals, and its energies add r²SCAN's change from those to its own mesh and grid. There is no spin–orbit coupling, and no vibration or temperature. Neighbours are listed out to 2.89 Å, or to 1.22 times the nearest one's distance if that is more. The clean fault's and the perfect crystal's values are from smaller cells, with their own meshes and cutoffs.", "known_errors": "No segregation energy has been checked against a measurement. Wider or longer cells moved ten guests' energies by 0.003 eV (3%) on average, and at most by 0.019. A search with about three times the starts, and harder shakes, changed one of 32 cases drawn at random by over 0.01 eV: an interstitial H, by 0.08. None of those guests had a lone pair. Any checks and tests that are quoted were made in another program, our DFT code, on like cells. On 33 cases in semiconductors, the two programs' segregation energies differed on average by 0.005 eV (2%) in r²SCAN and 0.004 (2%) in HSE06, and at most by 0.04 of 1.5 eV.", "segregation_energy_on_the_site_nearest_the_fault's_middle_eV": {"r2SCAN": -0.062, "HSE06": -0.057, "PBEsol": -0.058}, "agreement": "The methods agree on the sign. They span 0.005, or 8% of their mean size.", "lowest_site_near_the_fault": {"height_ang": 1.98, "segregation_energy_eV": {"r2SCAN": -0.128, "HSE06": -0.116, "PBEsol": -0.111}}, "sites": [{"height_ang": -1.19, "segregation_energy_eV": {"r2SCAN": -0.062, "HSE06": -0.057, "PBEsol": -0.058}, "r2SCAN": {"without_the_guest": {"stacking": "hexagonal", "neighbours_ang": "3 P at 2.369, 1 P at 2.378"}, "neighbours_ang": "4 P at 2.636", "move_off_the_site_ang": 0.03, "bader_charge_e": 1.8, "gap_on_a_mesh_that_misses_the_band_edges_eV": 2.06}}, {"height_ang": 1.98, "segregation_energy_eV": {"r2SCAN": -0.128, "HSE06": -0.116, "PBEsol": -0.111}, "r2SCAN": {"without_the_guest": {"stacking": "cubic", "neighbours_ang": "4 P at 2.368"}, "neighbours_ang": "3 P at 2.637, 1 P at 2.669", "move_off_the_site_ang": 0.13, "bader_charge_e": 1.8, "gap_on_a_mesh_that_misses_the_band_edges_eV": 2.04}}, {"height_ang": -4.35, "segregation_energy_eV": {"r2SCAN": 0.005}, "r2SCAN": {"without_the_guest": {"stacking": "cubic", "neighbours_ang": "4 P at 2.367"}, "neighbours_ang": "4 P at 2.634", "move_off_the_site_ang": 0.0, "bader_charge_e": 1.8, "gap_on_a_mesh_that_misses_the_band_edges_eV": 2.06}}, {"height_ang": 5.13, "segregation_energy_eV": {"r2SCAN": 0.003}, "r2SCAN": {"without_the_guest": {"stacking": "cubic", "neighbours_ang": "4 P at 2.367"}, "neighbours_ang": "4 P at 2.636", "move_off_the_site_ang": 0.01, "bader_charge_e": 1.8, "gap_on_a_mesh_that_misses_the_band_edges_eV": 2.05}}, {"height_ang": -7.5, "segregation_energy_eV": {"r2SCAN": 0.001}, "r2SCAN": {"without_the_guest": {"stacking": "cubic", "neighbours_ang": "4 P at 2.367"}, "neighbours_ang": "4 P at 2.635", "move_off_the_site_ang": 0.02, "bader_charge_e": 1.8, "gap_on_a_mesh_that_misses_the_band_edges_eV": 2.06}}, {"height_ang": 8.29, "role": "the reference", "stands_at_eV": 0.0, "r2SCAN": {"without_the_guest": {"stacking": "cubic", "neighbours_ang": "4 P at 2.367"}, "neighbours_ang": "4 P at 2.636", "move_off_the_site_ang": 0.02, "bader_charge_e": 1.8, "gap_on_a_mesh_that_misses_the_band_edges_eV": 2.06}}], "change_in_the_fault's_energy_for_each_percent_of_those_sites_mJ_per_m2": {"about": "It's an estimate for dilute guests spread at random, with no segregation. One part sums the energies on the 4 atomic planes of Ga nearest the fault, and is uncertain by about 0.2, from the reference alone. The other is from the fault's own stress, as each per cent changes the lattice by +0.157%, taken as alike along all axes.", "r2SCAN": -1.6, "its_parts": {"from_the_sites": -2.3, "from_the_lattice": 0.7}}, "relaxation_volume_at_the_reference_from_the_cell's_pressure_r2SCAN_ang3": 19.3, "clean_fault_r2SCAN": {"energy_mJ_per_m2": 20.4, "expansion_along_the_normal_ang": 0.013, "volume_for_each_site_ang3": 20.43}, "perfect_crystal_r2SCAN": {"space_group": "F-43m (216)", "unstrained_cell_to_which_the_indices_refer": {"a_ang": 5.466, "b_ang": 5.466, "c_ang": 5.466, "alpha": 90.0, "beta": 90.0, "gamma": 90.0}, "bulk_modulus_at_fixed_shape_and_sites_GPa": 91, "unstrained_gap_on_its_own_denser_mesh_eV": 1.9}, "structures_r2SCAN": {"about": "The atoms are those nearest the guest, in Å from it, with z along the fault's normal.", "cell_ang": [[11.596, -6.695, 0.0], [0.0, 13.39, 0.0], [0.0, 0.0, 37.899]], "at_a_height_of_-1.19_ang": ["Y 0.000 0.000 0.000", "P -0.001 -0.001 2.634", "P 2.142 1.235 -0.916", "P 0.000 -2.473 -0.915", "P -2.142 1.235 -0.916", "Ga 1.978 3.399 -0.031", "Ga -1.978 3.399 -0.031", "Ga 3.934 0.013 -0.031", "Ga -1.956 -3.413 -0.031", "Ga 1.955 -3.413 -0.031", "Ga -3.934 0.012 -0.031", "Ga 1.968 1.136 3.216", "Ga -1.969 1.136 3.217", "Ga -0.001 -2.274 3.217", "Ga 0.000 -2.281 -3.252", "Ga 1.975 1.140 -3.254", "Ga -1.975 1.139 -3.253"], "at_the_reference": ["Y 0.000 0.000 0.000", "P -2.142 1.238 -0.907", "P 2.143 1.238 -0.907", "P 0.001 -2.475 -0.908", "P 0.002 0.001 2.637", "Ga -1.959 -3.407 -0.024", "Ga 1.961 -3.407 -0.024", "Ga -3.931 0.008 -0.024", "Ga 1.973 3.402 -0.024", "Ga 3.932 0.009 -0.024", "Ga -1.971 3.402 -0.024", "Ga -1.966 -1.135 3.212", "Ga 1.970 -1.135 3.212", "Ga 0.002 2.273 3.212", "Ga 1.973 1.138 -3.244", "Ga -1.973 1.138 -3.244", "Ga 0.000 -2.280 -3.245"]}, "run_times": ["r²SCAN relaxation of the perfect crystal, in VASP (2 atoms): 101 s on 16 vCPUs (AMD EPYC).", "r²SCAN relaxation of a fault, with single points of it and of the perfect crystal, in VASP (24 atoms): 534 s on 32 vCPUs (AMD EPYC).", "a search of a guest's sites and forms on the learned potential PET-MAD (288 atoms): 174 s on 16 vCPUs (AMD EPYC).", "r²SCAN runs of the wide cell without a guest, in VASP, 2 runs (288 atoms): 1,238 to 5,786 s each on 32 vCPUs (AMD EPYC).", "r²SCAN relaxation and single point of a guest at one site, in VASP, 6 runs (288 atoms): 3,148 to 6,115 s each on 32 vCPUs (AMD EPYC, Intel Xeon).", "HSE06 single points on r²SCAN's structures, in VASP, 3 runs (288 atoms): 7,149 to 7,592 s each on 32 vCPUs (AMD EPYC).", "PBEsol search for the perfect crystal's volume, in VASP (2 atoms): 11 s on 16 vCPUs (AMD EPYC).", "PBEsol single points on r²SCAN's structures, in VASP, 3 runs (288 atoms): 464 to 793 s each on 32 vCPUs (AMD EPYC, Intel Xeon)."]}